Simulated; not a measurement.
{"property": "energy of slip along a plane", "host": "CoSi2", "host_structure": "fluorite-type", "slip": "slip by [1 0 0] on (0 0 1)", "condition": "+3% of normal strain", "series": ["The slip by [1 0 0] on (0 0 1) in fluorite-type CoSi2, by normal strain"], "definition": "It's the generalised stacking-fault energy: the excess over the perfect crystal, for each unit of area, as the crystal above a plane slips on that below. Its highest value is the unstable fault energy, and isn't a dislocation's Peierls barrier. On the straight path the atoms and the cell relax only along the normal. Its second half mirrors its first. No atom relaxes along the vector, and the plane keeps its smallest cell, so a lower route may exist. Where the plane has unlike gaps between its layers of atoms, the curve is for one of them, which the structure shows. The strain lies along the normal, with the plane's lattice held. Every functional's energy is at r²SCAN's constant normal stress, and counts the work done against that, which is most of the strain's effect, so their agreement on it says little.", "method": "r²SCAN, with plane waves and PAW, in a leaning periodic cell of 24 atoms with no vacuum, and one slip plane in its 22 Å. The learned potential PET-MAD mapped 187 shifts, up to 1.9 Å to either side of the straight path, in the unstrained neutral crystal. It found no route over 4% lower, and r²SCAN's top fell by under 2% when it was shaken and freed sideways. The plane waves faded out smoothly about a cutoff of 510 eV, with Gaussian smearing of 0.2 eV, and energies are taken to zero width. It was relaxed on 9×9×2 k-points, and its energy is on 15×15×2. The DFT code's search for lower electronic states ran on each final structure, and included magnetic ones. PBEsol, RPBE and LDA repeated the highest points as single points on r²SCAN's structures, at 390, 390 and 390 eV. The structures were scaled by 0.999 for PBEsol, 1.014 for RPBE and 0.992 for LDA, which brings the pure host to that functional's own volume. There is no spin–orbit coupling, and no vibration or temperature. Neighbours are listed out to 2.81 Å, or to 1.22 times the nearest one's distance if that is more.", "known_errors": "The energy of slip hasn't been checked against measurements. Cells half as long again moved six curves' tops by 0.3% on average. A search on a wider grid, with about four times the points, found no lower unbroken path for any of 20 curves drawn at random. The effect of strain or of carriers hasn't been checked against measurements.", "geometry_r2SCAN": {"vector_in_the_printed_cells_ang": [3.759, 3.759, 0.0], "its_length_ang": 5.316, "gap_between_the_atomic_planes_ang": 1.369}, "straight_path": {"highest_energy_mJ_per_m2": {"r2SCAN": 1821, "PBEsol": 1742, "RPBE": 1466, "LDA": 1816}, "agreement": "The methods agree on the sign. They span 355, or 21% of their mean size.", "its_share_of_the_vector": 0.28, "steepest_slope_r2SCAN_GPa": 20.17, "curve_r2SCAN": {"share_of_the_vector": [0.062, 0.125, 0.188, 0.25, 0.28, 0.312, 0.375, 0.438, 0.5], "energy_mJ_per_m2": [390, 1033, 1496, 1781, 1821, 1787, 1537, 1019, 677], "restoring_stress_GPa": [19.56, 16.85, 11.33, 4.74, 0.5, -3.61, -11.89, -17.18, 0.0], "expansion_along_the_normal_ang": [0.08, 0.26, 0.4, 0.45, 0.41, 0.34, 0.16, 0.01, -0.04], "shortest_distance_across_the_plane_ang": ["Co–Si 2.22", "Co–Si 2.24", "Co–Si 2.29", "Co–Si 2.31", "Co–Si 2.30", "Co–Si 2.27", "Co–Si 2.20", "Co–Si 2.18", "Co–Si 2.29"]}, "at_the_highest_point_r2SCAN": {"on_the_coarser_mesh_mJ_per_m2": 1803, "nearest_inequivalent_atoms": [{"element": "Co", "height_ang": -3.63, "neighbours_ang": "4 Si at 2.316, 4 Si at 2.329", "bader_charge_e": -1.05}, {"element": "Si", "height_ang": -2.28, "neighbours_ang": "4 Co at 2.314, 4 Si at 2.658, 1 Si at 2.729", "bader_charge_e": 0.56}, {"element": "Co", "height_ang": -0.93, "neighbours_ang": "2 Si at 2.299, 4 Si at 2.312", "bader_charge_e": -0.7}, {"element": "Si", "height_ang": 0.93, "neighbours_ang": "2 Co at 2.276, 1 Co at 2.299, 4 Si at 2.658, 1 Si at 2.703", "bader_charge_e": 0.31}, {"element": "Co", "height_ang": 2.22, "neighbours_ang": "4 Si at 2.276, 4 Si at 2.355", "bader_charge_e": -1.03}, {"element": "Si", "height_ang": 3.64, "neighbours_ang": "2 Co at 2.303, 2 Co at 2.355, 4 Si at 2.658, 1 Si at 2.703, 1 Si at 2.724", "bader_charge_e": 0.54}], "cell_ang": [[3.759, 0.0, 0.0], [0.0, 3.759, 0.0], [1.052, 1.052, 22.314]], "atoms_ang": ["Si 3.759 1.879 0.629", "Si 1.879 3.759 0.629", "Co 1.879 1.879 1.998", "Si 1.879 3.759 3.363", "Si 3.759 1.879 3.363", "Co 3.759 3.759 4.734", "Si 3.759 1.879 6.097", "Si 1.879 3.759 6.097", "Co 1.879 1.879 7.472", "Si 1.879 3.759 8.826", "Si 3.759 1.879 8.826", "Co 3.759 3.759 10.172", "Si 1.052 2.932 12.041", "Si 2.932 1.052 12.041", "Co 2.932 2.932 13.325", "Si 2.932 1.052 14.744", "Si 1.052 2.932 14.744", "Co 1.052 1.052 16.076", "Si 1.052 2.932 17.469", "Si 2.932 1.052 17.469", "Co 2.932 2.932 18.834", "Si 2.932 1.052 20.204", "Si 1.052 2.932 20.204", "Co 1.052 1.052 21.573"]}}, "perfect_crystal_r2SCAN": {"space_group": "Fm-3m (225)", "unstrained_cell_to_which_the_indices_refer": {"a_ang": 5.316, "b_ang": 5.316, "c_ang": 5.316, "alpha": 90.0, "beta": 90.0, "gamma": 90.0}, "bulk_modulus_at_fixed_shape_and_sites_GPa": 197, "stress_xx_yy_zz_GPa_tension_positive": [4.5, 4.5, 7.1], "atoms": [{"element": "Si", "neighbours_ang": "4 Co at 2.325, 4 Si at 2.658, 2 Si at 2.738", "bader_charge_e": 0.51}, {"element": "Co", "neighbours_ang": "8 Si at 2.325", "bader_charge_e": -1.03}]}, "run_times": ["r²SCAN relaxation of the perfect crystal, in the DFT code (3 atoms): 17 s on 8 vCPUs (AMD EPYC).", "a search of paths of slip on the learned potential PET-MAD (15 atoms): 34 s on 16 vCPUs (Intel Xeon).", "r²SCAN single points of the perfect crystal, in the DFT code (24 atoms): 169 s on 8 vCPUs (Intel Xeon).", "r²SCAN relaxations and single points along a slip, in the DFT code, 3 runs (24 atoms): 383 to 4,955 s each on 16 vCPUs (AMD EPYC, Intel Xeon).", "PBEsol search for the perfect crystal's volume, in the DFT code (3 atoms): 5 s on 8 vCPUs (AMD EPYC).", "PBEsol single points on r²SCAN's structures, in the DFT code (24 atoms): 278 s on 16 vCPUs (Intel Xeon).", "RPBE search for the perfect crystal's volume, in the DFT code (3 atoms): 7 s on 8 vCPUs (AMD EPYC).", "RPBE single points on r²SCAN's structures, in the DFT code (24 atoms): 134 s on 16 vCPUs (AMD EPYC).", "LDA search for the perfect crystal's volume, in the DFT code (3 atoms): 8 s on 8 vCPUs (AMD EPYC).", "LDA single points on r²SCAN's structures, in the DFT code (24 atoms): 205 s on 16 vCPUs (Intel Xeon)."]}